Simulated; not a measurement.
{"formula": "Bi3IrO7", "space_group": "P-1", "property": "altermagnetism and spin splitting", "method": {"name": "r²SCAN", "program": "dft", "known_error": "Its classing of a given order agreed with a second analysis for all 137 antiferromagnets in our tests, so it is as sure as the calculated order and structure."}, "notes": ["These values belong to the calculated collinear order, which may well not be the real one, and another order would have others.", "The values leave out spin–orbit coupling.", "The remaining notes are on the crystal's structure and ground state.", "The ground state's band edges weren't searched for again with spin–orbit coupling, so its gap with that may be too wide. The ground state's two gaps alone don't show whether spin–orbit coupling has inverted the bands.", "Without a U, r²SCAN can turn an insulating oxide or halide with moments into a metal.", "The magnetic orders were compared without spin–orbit coupling, which is strong on Ir, and can change which is lowest.", "r²SCAN can give a metal moments that are too large, or that the real one lacks, and can choose the wrong order."], "values": {"is_altermagnet": false, "largest_spin_moment_within_a_sphere_μB": 0.6}, "structure": {"cell": {"a": 6.477, "b": 7.038, "c": 7.475, "alpha": 74.51, "beta": 89.76, "gamma": 76.76}, "sites": [["Bi", "2i", 0.2409, 0.5589, 0.3595], ["Bi", "2i", 0.2655, 0.5009, 0.873], ["Bi", "2i", 0.4729, 0.0064, 0.2543], ["Ir", "1a", 0, 0, 0], ["Ir", "1b", 0, 0, 0.5], ["O", "2i", 0.0941, 0.923, 0.2691], ["O", "2i", 0.116, 0.7062, 0.6064], ["O", "2i", 0.1256, 0.7059, 0.0434], ["O", "2i", 0.2748, 0.0586, 0.9531], ["O", "2i", 0.2777, 0.0552, 0.5161], ["O", "2i", 0.4691, 0.3621, 0.175], ["O", "2i", 0.4762, 0.3376, 0.652]], "relaxed_in": "r²SCAN", "starting_structure": "a guess, made by putting other elements into another crystal's structure, and relaxing or resizing it with learned potentials"}, "ground_state": {"method": "r²SCAN", "program": "dft", "energy_above_hull_meV_per_atom": 0, "magnetic_order": "antiferromagnetic"}, "notes_on_the_results": {"notes": ["In the calculated order, spins are opposed in all of the Ir1–Ir2 pairs at 3.74 Å. An element's sites are numbered as they come in the structure. The real crystal's pattern can be another.", "It isn't an altermagnet, since a translation takes one spin's atoms to the other's, which makes the two spins' bands the same at every k-point. None of the orders that were searched is one."]}}